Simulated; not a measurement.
{"material": "amorphous Si₈₃Ta₁₇ oxynitride with 12% N", "family": "silicate, aluminate and oxynitride glasses", "design": {"Al": 0, "Mg": 0, "Sr": 0, "La": 0, "Y": 0, "Sc": 0, "Ta": 17, "Ti": 0, "nitrogen": 12}, "nominal_atomic_percent": {"Si": 27.98, "Ta": 5.73, "O": 58.34, "N": 7.96}, "method": "One small cell of this glass, which a learned potential quenched from the melt. r²SCAN in the DFT code relaxed the atoms without spin, in a cell whose volume the potential had set, and HSE06 was run on the result. A gap lies between a cell's highest filled and lowest empty levels at Γ, so tail and defect states count. The formation energy is from the elements' crystals and O₂ and N₂ molecules, with no correction. The quench is many orders of magnitude faster than any real melt's, and the glass has no hydrogen or pores, so a deposited film may be denser or lighter. This composition may crystallise, unmix or lose nitrogen when it is really melted.", "check_against_measurements": "None of these values has been checked against measurements.", "atoms_in_the_cell": {"N": 6, "O": 45, "Si": 22, "Ta": 4}, "shows_crystalline_order": false, "formation_energy_ev_per_atom": -2.64, "r2scan_gap_ev": 2.874, "hse06_gap_ev": 3.833, "relaxation": {"converged": true, "steps": 7, "energy_change_ev": -0.148, "largest_force_left_ev_per_angstrom": 0.051}, "structure_from_the_learned_potential": {"cubic_cell_side_angstrom": 10.449, "positions_angstrom": {"N": [[5.465, 2.201, 0.783], [3.673, 0.392, 1.924], [9.37, 2.868, 7.723], [1.382, 1.337, 3.52], [0.891, 4.109, 10.03], [3.159, 9.932, 4.532]], "O": [[2.764, 4.234, 4.614], [9.83, 6.226, 0.701], [7.861, 3.827, 4.191], [5.416, 3.977, 5.269], [3.442, 0.011, 7.187], [1.377, 9.34, 2.369], [9.91, 5.647, 7.684], [9.806, 0.431, 1.396], [8.739, 5.949, 3.131], [9.918, 10.035, 4.038], [3.678, 4.791, 9.926], [0.622, 6.913, 2.892], [9.475, 1.672, 5.312], [3.343, 0.007, 9.789], [1.229, 0.714, 6.087], [6.063, 4.083, 9.089], [9.278, 9.631, 9.596], [2.843, 2.913, 1.117], [3.23, 7.407, 3.722], [4.501, 5.845, 7.776], [7.147, 8.574, 8.61], [8.391, 0.228, 7.349], [9.546, 8.294, 7.341], [2.142, 7.145, 8.026], [5.8, 6.592, 9.938], [1.266, 3.53, 6.654], [4.514, 8.327, 8.544], [0.281, 1.322, 9.476], [0.997, 5.883, 5.597], [1.387, 8.305, 5.657], [9.244, 8.454, 2.06], [2.381, 5.533, 1.476], [3.684, 1.995, 5.62], [4.413, 2.726, 3.211], [7.168, 2.261, 6.247], [7.616, 4.724, 6.777], [5.526, 9.238, 0.265], [5.279, 1.32, 8.554], [8.637, 4.493, 9.582], [0.067, 4.052, 4.132], [2.691, 2.179, 8.505], [3.916, 7.746, 6.11], [3.228, 8.308, 0.892], [9.368, 3.888, 1.732], [8.109, 1.511, 10.102]], "Si": [[9.489, 0.639, 10.27], [5.025, 5.314, 9.222], [2.887, 8.342, 5.043], [4.113, 2.081, 1.756], [3.738, 7.271, 7.623], [3.989, 9.752, 0.628], [9.62, 6.898, 2.172], [5.828, 8.179, 9.484], [9.136, 4.357, 3.321], [8.801, 4.477, 7.908], [2.443, 4.289, 0.397], [6.993, 3.747, 5.584], [4.064, 3.255, 4.68], [10.177, 9.735, 2.475], [3.698, 0.895, 8.508], [8.64, 1.708, 6.692], [0.299, 0.879, 4.708], [1.255, 4.332, 5.234], [8.565, 9.282, 8.185], [2.854, 0.613, 5.799], [9.792, 4.634, 0.298], [2.418, 0.125, 3.081]], "Ta": [[0.56, 7.096, 6.962], [0.879, 2.831, 8.45], [2.299, 7.265, 2.153], [6.406, 2.31, 9.718]]}}, "structure_relaxed_by_dft": {"cubic_cell_side_angstrom": 10.449, "positions_angstrom": {"N": [[5.456, 2.19, 0.804], [3.654, 0.398, 1.899], [9.396, 2.842, 7.686], [1.39, 1.353, 3.501], [0.914, 4.148, 10.031], [3.137, 9.939, 4.52]], "O": [[2.766, 4.233, 4.606], [9.836, 6.242, 0.701], [7.861, 3.825, 4.196], [5.415, 3.966, 5.288], [3.404, 10.435, 7.164], [1.386, 9.31, 2.352], [9.947, 5.625, 7.663], [9.817, 0.425, 1.414], [8.716, 5.952, 3.126], [9.947, 10.005, 4.037], [3.702, 4.822, 9.957], [0.587, 6.935, 2.897], [9.47, 1.672, 5.262], [3.287, 10.406, 9.78], [1.211, 0.725, 6.065], [6.059, 4.065, 9.117], [9.308, 9.653, 9.608], [2.855, 2.941, 1.131], [3.184, 7.395, 3.723], [4.526, 5.823, 7.783], [7.172, 8.595, 8.619], [8.424, 0.219, 7.335], [9.584, 8.295, 7.389], [2.163, 7.105, 8.015], [5.833, 6.61, 9.926], [1.281, 3.592, 6.675], [4.53, 8.312, 8.522], [0.24, 1.411, 9.552], [1.036, 5.916, 5.571], [1.409, 8.319, 5.706], [9.214, 8.455, 2.039], [2.364, 5.546, 1.495], [3.657, 2.002, 5.633], [4.428, 2.715, 3.223], [7.171, 2.242, 6.241], [7.621, 4.709, 6.785], [5.528, 9.265, 0.23], [5.219, 1.298, 8.574], [8.678, 4.505, 9.562], [0.054, 4.078, 4.157], [2.632, 2.126, 8.502], [3.929, 7.714, 6.085], [3.259, 8.294, 0.908], [9.385, 3.901, 1.731], [8.074, 1.487, 10.119]], "Si": [[9.459, 0.661, 10.301], [5.059, 5.323, 9.236], [2.893, 8.357, 5.044], [4.093, 2.082, 1.777], [3.766, 7.24, 7.601], [3.985, 9.738, 0.618], [9.594, 6.901, 2.173], [5.842, 8.197, 9.466], [9.13, 4.364, 3.326], [8.832, 4.456, 7.882], [2.461, 4.319, 0.412], [6.993, 3.726, 5.591], [4.061, 3.25, 4.693], [10.166, 9.712, 2.473], [3.654, 0.844, 8.5], [8.65, 1.686, 6.652], [0.302, 0.877, 4.675], [1.265, 4.352, 5.238], [8.595, 9.295, 8.199], [2.829, 0.624, 5.785], [9.805, 4.649, 0.297], [2.404, 0.135, 3.059]], "Ta": [[0.585, 7.098, 6.962], [0.87, 2.846, 8.456], [2.262, 7.283, 2.159], [6.358, 2.275, 9.731]]}}, "run_times": ["a learned potential's quench at 7 K/ps in LAMMPS, 4 melts to a run, 4 runs (398 to 403 atoms): 3,013 to 4,165 s each on 4 vCPUs (AMD EPYC, Intel Xeon).", "a learned potential's quench of 6 small cells in LAMMPS (77 atoms): 168 s on 4 vCPUs (Intel Xeon).", "r²SCAN relaxation, 6 runs (77 to 83 atoms): 25 to 144 s each on 16 vCPUs (AMD EPYC, Intel Xeon).", "r²SCAN single point, 6 runs (77 to 83 atoms): 6 to 9 s each on 16 vCPUs (AMD EPYC, Intel Xeon).", "HSE06 single point, 6 runs (77 to 83 atoms): 13 to 19 s each on 16 vCPUs (AMD EPYC, Intel Xeon)."]}